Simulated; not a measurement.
{"material": "P6₃/mmc Hf(0001) on R-3 ZnSnF₆(01-12)", "family": "metals on semiconductors and insulators", "design": {"substrate": "ZnSnF6", "film": "Hf", "fit": 1}, "method": "One abrupt interface between two stoichiometric slabs in vacuum, at 0 K, with the film strained to the substrate. Indices are on the axes of each space group's standard setting. Each crystal was relaxed beforehand in r²SCAN+rVV10 in VASP. The learned potential PET-MAD ranked its faces and endings, and with D3 chose the arrangement, and but for magnetic metals and some other magnets set the film's thinning and inner displacements and each slab's far face, which DFT holds as they are. r²SCAN+rVV10 in our DFT code (PAW, 480 eV, dipole correction) relaxed up to 6 Å on each side of the interface, and the same atoms of each slab alone, for up to three pairs of endings. The values are those of the pair with the highest work of separation less the cost of its two cuts, which is the potential's less what the bare slabs gain in DFT. Band edges are those of the unstrained bulk crystals in HSE06, plus any spin–orbit shift from r²SCAN in VASP, lined up by the atoms' potentials in each slab's middle, and followed to the interface along any field there.", "check_against_measurements": {"summary": "The barriers were compared with published measurements on 249 pairs, whatever face was measured and with a pair's two barriers related by its measured gap, and were 0.45 eV off for electrons and 0.53 for holes (root mean square), with the largest misses on wide gaps. Their differences between two substrates under one metal beat predicting none, though for electrons only narrowly without the gaps of over 5 eV, but those between two metals on one substrate didn't: they were 0.44 eV off against 0.38, though 70% of those measured at 0.2 eV or more had the right sign. The works were compared with those of 62 pairs, mostly from liquid drops on ceramics or glass and then raised by 28% (the median by which the solid metals' calculated surface energies exceed their liquids' measured surface tensions), and were 0.76 J/m² too high on average, most of all on nitrides, SiC and diamond, and their differences were worse than predicting none (1.04 against 0.54 J/m²). The dipole is unchecked. Where two metals' barriers were calculated to differ by 0.65 eV or more, the measured difference was typically a third of that, so a ranking of metals is the calculation's, and may not hold in real contacts. The 25 electron barriers that were calculated at 0.6 eV or less, with 1.5 eV or more for holes, were 0.5 eV too low on average. About a fifth of the library was added after this comparison: most of its magnets, ordered alloys and semimetals, every crystal of over 24 atoms, and those with Pr, Nd or a noble gas. Eleven electron barriers with those metals, seven of them Cr's, were then 0.77 eV off, or 0.43 without Cr on BN, which was 2.2 eV too low. Three more were stopped unfinished.", "properties": {"electron barrier": {"bar": "missed, with an error in a change of substrate of 0.63 eV, against a bar of 0.40 and 1.31 for predicting no change", "least_change_taken_as_resolved": "0.65 eV"}, "hole barrier": {"bar": "missed, with an error in a change of substrate of 0.80 eV, against a bar of 0.40 and 1.71 for predicting no change", "least_change_taken_as_resolved": "0.8 eV"}}, "failed": {"a barrier's change between two metals on one substrate": "an error of 0.44 eV, against a bar of 0.40 and 0.38 for predicting no change", "work of separation": "an error in a change of 1.04 J/m², against a bar of 0.45 and 0.54 for predicting no change"}}, "known_limit": "Against measurements of liquid metals on crystals with a gap, this method's works of separation did worse than predicting no change. They are those of ideal, clean faces, and can be many times the measured ones, above all on diamond, SiC and nitrides. Our DFT code often warns that a k-mesh, which is shifted off Γ, lacks the crystal's symmetry. For 107 bulk crystals with that warning, the HSE06 gaps were within 0.1 eV of VASP's. Its effect on the slabs is untested.", "warnings": ["Nothing tests how far the two crystals would react in time, or whether this interface could be grown. Other faces, endings or oxygen contents can give very different values."], "caution": "Some of these results are doubtful; see the notes after them.", "substrate": {"formula": "ZnSnF6", "space_group": "R-3", "lattice_lengths_A": [5.0, 5.0, 13.991], "face": "(01-12)", "cells_in_the_ending": 1, "outer_planes_before_relaxing": "F, F₂ at 1.3 Å, ZnSn at 1.8 Å, F₂ at 2.4 Å (the cut goes through a plane of F₂, and leaves it partly filled, with F)", "on_the_relaxed_bare_face": "each element's outermost atom lies at a depth of 0.0 Å for F, 1.7 Å for Sn and 2.0 Å for Zn", "hse06_gap_eV": 6.33, "r2scan_rvv10_gap_without_spin_orbit_coupling_eV": 4.55, "spin_orbit_coupling_included": true, "bare_ionisation_energy_eV": 11.96, "bare_electron_affinity_eV": 5.64}, "film": {"formula": "Hf", "space_group": "P6_3/mmc", "lattice_lengths_A": [3.183, 3.183, 5.022], "face": "(0001)", "cells_in_the_ending": 1, "outer_planes_before_relaxing": "Hf, Hf at 2.5 Å", "note": "The lattice lengths are the unstrained crystal's, and the bare levels the strained film's.", "bare_work_function_eV": 4.53}, "fit": "6 cells of Hf(0001) on 2 of ZnSnF₆(01-12), with [1-100] along [01-1-1], in 54.8 Å² and 110 atoms; the film is strained by +4.7% and −0.5% in the plane and −1.0% along its normal", "values": {"electron_barrier_eV": 0.2, "hole_barrier_eV": 6.13, "work_of_separation_J_per_m2": 3.94, "shortest_distance_across_A": 2.14, "interface_dipole_eV": -1.31}, "standard_errors": {"electron_barrier_eV": 0.2, "hole_barrier_eV": 0.2, "interface_dipole_eV": 0.2}, "definitions": {"electron_barrier_eV": "The substrate's conduction edge less the Fermi level.", "hole_barrier_eV": "The Fermi level less the substrate's valence edge.", "work_of_separation_J_per_m2": "The energy to part the interface into two relaxed slabs, with the film still strained.", "shortest_distance_across_A": "The shortest distance between an atom of the substrate and one of the film.", "interface_dipole_eV": "How far joining raises the film's levels against the substrate's, from where a common vacuum level puts them.", "standard_errors": "Rough allowances for tied endings, a field in a slab, charge in r²SCAN's bands or a semimetal's gap on the k-mesh. They aren't statistical, and leave out the method's own error."}, "search": ["the learned potential PET-MAD, with D3's dispersion, relaxed 32 placings, and has a work of separation of 4.10 J/m² for this one", "ZnSnF₆ ends, before relaxing and in one cell of its face, in F, F₂ at 1.3 Å, ZnSn at 1.8 Å, F₂ at 2.4 Å (the cut goes through a plane of F₂, and leaves it partly filled, with F)", "Hf ends, before relaxing and in one cell of its face, in Hf, Hf at 2.5 Å"], "other_endings": [], "bonding": "shortest distance across 2.14 Å (Hf–F, the film's atom first); contacts within 1.17 times their covalent radii and 0.7 Å of both atoms' shortest: Hf–F 29.2 per nm² at 2.14–2.45 Å, Hf–Zn 1.8 per nm² at 2.78 Å", "structure": {"cell_A": [[0.0, 5.485, 0.0], [-10.0, 0.0, 0.0], [0.0, 0.0, 44.8]], "symbols": "F F F Zn Sn F F F F F F Zn Sn F F F F F F Zn Sn F F F F F F Zn Sn F F F F F F Zn Sn F F F F F F Zn Sn F F F F F F Zn Sn F F F F F F Zn Sn F F F F F F Zn Sn F F F F F F Zn Sn F F F Hf Hf Hf Hf Hf Hf Hf Hf Hf Hf Hf Hf Hf Hf Hf Hf Hf Hf Hf Hf Hf Hf Hf Hf Hf Hf Hf Hf Hf Hf", "substrate_atoms": 80, "positions_from_the_learned_potential_A": [[-1.79, 4.76, 7.18], [-3.51, 2.9, 8.44], [-4.15, 0.16, 8.49], [-9.99, 1.8, 9.13], [-2.52, 4.57, 8.93], [-0.96, 3.46, 9.51], [-1.63, 0.79, 9.52], [-3.17, 4.37, 10.8], [-4.21, 1.62, 10.94], [-0.87, 5.19, 12.18], [-1.59, 2.42, 12.18], [-2.5, 4.13, 12.73], [-0.0, 1.39, 12.73], [-3.39, 0.37, 13.27], [-4.13, 3.08, 13.28], [-0.74, 1.16, 14.56], [-1.76, 3.89, 14.59], [-3.37, 1.98, 15.87], [-4.11, 4.69, 15.87], [-0.0, 0.93, 16.41], [-2.5, 3.67, 16.41], [-0.89, 2.65, 16.96], [-1.63, 5.36, 16.96], [-3.24, 3.44, 18.24], [-4.26, 0.69, 18.27], [-0.87, 4.26, 19.55], [-1.61, 1.48, 19.55], [-2.51, 3.21, 19.99], [-0.02, 0.46, 20.1], [-3.4, 4.94, 20.66], [-4.15, 2.17, 20.67], [-0.75, 0.08, 21.93], [-1.82, 2.94, 21.78], [-2.07, 1.8, 24.0], [-2.88, 4.56, 23.81], [-3.58, 0.84, 23.44], [-0.98, 3.67, 23.45], [-9.47, 2.56, 26.51], [-1.09, 5.18, 26.48], [-2.5, 2.63, 26.44], [-6.79, 4.76, 7.18], [-8.51, 2.9, 8.44], [-9.15, 0.16, 8.49], [-4.99, 1.8, 9.13], [-7.52, 4.57, 8.93], [-5.96, 3.46, 9.51], [-6.63, 0.79, 9.52], [-8.17, 4.37, 10.8], [-9.21, 1.62, 10.94], [-5.87, 5.19, 12.18], [-6.59, 2.42, 12.18], [-7.5, 4.13, 12.73], [-5.0, 1.39, 12.73], [-8.39, 0.37, 13.27], [-9.13, 3.08, 13.28], [-5.74, 1.16, 14.56], [-6.76, 3.89, 14.59], [-8.37, 1.98, 15.87], [-9.11, 4.69, 15.87], [-5.0, 0.93, 16.41], [-7.5, 3.67, 16.41], [-5.89, 2.65, 16.96], [-6.63, 5.36, 16.96], [-8.24, 3.44, 18.24], [-9.26, 0.69, 18.27], [-5.87, 4.26, 19.55], [-6.61, 1.48, 19.55], [-7.59, 3.21, 20.03], [-5.0, 0.47, 20.08], [-8.39, 4.95, 20.67], [-9.2, 2.15, 20.72], [-5.14, 0.43, 22.24], [-6.86, 2.84, 21.79], [-7.24, 1.43, 24.18], [-7.64, 4.15, 24.07], [-7.67, 5.48, 25.46], [-5.96, 2.99, 23.58], [-4.43, 1.39, 25.28], [-4.44, 4.82, 26.47], [-6.28, 2.65, 26.48], [-1.11, 1.59, 37.62], [-9.44, 0.73, 35.23], [-1.11, 1.58, 32.69], [-9.47, 0.73, 30.14], [-1.12, 1.57, 27.75], [-4.45, 1.59, 37.62], [-2.78, 0.73, 35.23], [-4.44, 1.58, 32.69], [-2.85, 0.76, 30.04], [-4.49, 1.48, 27.38], [-2.78, 4.33, 37.62], [-1.11, 3.47, 35.23], [-2.78, 4.32, 32.69], [-1.1, 3.49, 30.12], [-2.77, 4.29, 27.77], [-7.78, 1.59, 37.62], [-6.11, 0.73, 35.23], [-7.78, 1.58, 32.69], [-6.05, 0.77, 30.09], [-7.78, 1.58, 27.77], [-6.11, 4.33, 37.62], [-4.44, 3.47, 35.23], [-6.11, 4.32, 32.69], [-4.45, 3.42, 30.1], [-6.14, 4.34, 27.8], [-9.45, 4.33, 37.62], [-7.78, 3.47, 35.23], [-9.44, 4.32, 32.69], [-7.8, 3.5, 30.15], [-9.43, 4.36, 27.74]], "relaxed_positions_A": [[-1.79, 4.76, 7.18], [-3.51, 2.9, 8.44], [-4.15, 0.16, 8.49], [-9.99, 1.8, 9.13], [-2.52, 4.57, 8.93], [-0.96, 3.46, 9.51], [-1.63, 0.79, 9.52], [-3.17, 4.37, 10.8], [-4.21, 1.62, 10.94], [-0.87, 5.19, 12.18], [-1.59, 2.42, 12.18], [-2.5, 4.13, 12.73], [0.0, 1.39, 12.73], [-3.39, 0.37, 13.27], [-4.13, 3.08, 13.28], [-0.74, 1.16, 14.56], [-1.76, 3.89, 14.59], [-3.37, 1.98, 15.87], [-4.11, 4.69, 15.87], [0.0, 0.93, 16.41], [-2.5, 3.67, 16.41], [-0.89, 2.65, 16.96], [-1.63, 5.36, 16.96], [-3.24, 3.44, 18.24], [-4.26, 0.69, 18.27], [-0.87, 4.26, 19.55], [-1.61, 1.48, 19.55], [-2.5, 3.21, 20.03], [-0.02, 0.46, 20.11], [-3.37, 4.95, 20.61], [-4.15, 2.2, 20.61], [-0.71, 0.09, 21.93], [-1.76, 2.92, 21.79], [-2.05, 1.72, 23.99], [-2.93, 4.47, 23.79], [-3.64, 0.75, 23.6], [-1.02, 3.58, 23.54], [-9.57, 2.58, 26.46], [-1.19, 5.18, 26.43], [-2.57, 2.63, 26.42], [-6.79, 4.76, 7.18], [-8.51, 2.9, 8.44], [-9.15, 0.16, 8.49], [-4.99, 1.8, 9.13], [-7.52, 4.57, 8.93], [-5.96, 3.46, 9.51], [-6.63, 0.79, 9.52], [-8.17, 4.37, 10.8], [-9.21, 1.62, 10.94], [-5.87, 5.19, 12.18], [-6.59, 2.42, 12.18], [-7.5, 4.13, 12.73], [-5.0, 1.39, 12.73], [-8.39, 0.37, 13.27], [-9.13, 3.08, 13.28], [-5.74, 1.16, 14.56], [-6.76, 3.89, 14.59], [-8.37, 1.98, 15.87], [-9.11, 4.69, 15.87], [-5.0, 0.93, 16.41], [-7.5, 3.67, 16.41], [-5.89, 2.65, 16.96], [-6.63, 5.36, 16.96], [-8.24, 3.44, 18.24], [-9.26, 0.69, 18.27], [-5.87, 4.26, 19.55], [-6.61, 1.48, 19.55], [-7.56, 3.2, 20.06], [-5.0, 0.48, 20.11], [-8.38, 4.95, 20.64], [-9.18, 2.15, 20.68], [-5.1, 0.45, 22.23], [-6.83, 2.84, 21.8], [-7.24, 1.37, 24.14], [-7.77, 4.1, 24.06], [-7.8, 5.46, 25.46], [-6.05, 3.0, 23.66], [-4.48, 1.4, 25.26], [-4.47, 4.81, 26.42], [-6.31, 2.67, 26.43], [-1.17, 1.58, 37.51], [-9.5, 0.72, 35.12], [-1.16, 1.57, 32.58], [-9.47, 0.75, 30.09], [-1.16, 1.59, 27.72], [-4.5, 1.58, 37.51], [-2.83, 0.72, 35.12], [-4.5, 1.57, 32.58], [-2.9, 0.76, 30.05], [-4.51, 1.54, 27.44], [-2.83, 4.32, 37.51], [-1.16, 3.46, 35.12], [-2.83, 4.31, 32.58], [-1.13, 3.52, 30.08], [-2.82, 4.31, 27.73], [-7.83, 1.58, 37.51], [-6.16, 0.72, 35.12], [-7.83, 1.57, 32.58], [-6.14, 0.78, 30.06], [-7.85, 1.63, 27.7], [-6.17, 4.32, 37.51], [-4.5, 3.46, 35.12], [-6.16, 4.31, 32.58], [-4.51, 3.43, 30.06], [-6.17, 4.35, 27.74], [-9.5, 4.32, 37.51], [-7.83, 3.46, 35.12], [-9.5, 4.31, 32.58], [-7.85, 3.49, 30.1], [-9.49, 4.38, 27.71]], "largest_force_eV_per_A": 0.065}, "notes_on_the_results": {"warnings": ["ZnSnF₆'s bare levels, and so the dipole, are those of its partly filled plane, and may be far from a real surface's. So may the line-up, where the crystals hardly bond.", "The Fermi level has reached r²SCAN's own conduction band, whose carriers hold it back, so the barriers are less sure. The edges are read just behind the relaxed atoms.", "The joined cell has rearranged, moving an atom of F in ZnSnF₆ by 3.0 Å, and another search could end elsewhere.", "The crystals have begun to react or mix, and the values include that. These atoms have lost at least half of their shortest bonds to their own crystal, and are bonded to the other: 6 F of ZnSnF₆ (from Sn to Hf) and 1 Zn of ZnSnF₆ (from F to Hf)."]}, "run_times": ["structure search with the learned potential PET-MAD and D3 (110 atoms): 393 s on 16 vCPUs (AMD EPYC).", "r²SCAN+rVV10 potentials and edges of a bulk crystal in our DFT code (8 atoms): 4 s on 16 vCPUs (AMD EPYC).", "HSE06 band edges of a bulk crystal in our DFT code (8 atoms): 13 s on 16 vCPUs (AMD EPYC).", "r²SCAN+rVV10 relaxation of a slab in our DFT code, 3 runs (30 to 110 atoms): 58 to 597 s each on 16 vCPUs (AMD EPYC, Intel Xeon).", "r²SCAN+rVV10 single point of a slab in our DFT code, 3 runs (30 to 110 atoms): 40 to 530 s each on 16 vCPUs (AMD EPYC, Intel Xeon)."]}